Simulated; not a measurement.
{"series": "The wires of IrAl (CsCl type) along [110]", "what_changes": "the diameter, and with it the cross-section's shape and any surplus element", "about": "These values are gathered from the members' own records, and the series may have further members that aren't given here. A pair of members is compared in the methods that have both. The methods disagree on it if two put it in opposite orders, each by more than any stated margin, and it's otherwise too close to tell if one is within that margin. Signs are counted likewise. A percentage is null where the mean size is within the margin. Agreement between methods doesn't show that they're right.", "quantities": [{"quantity": "the ballistic conductance per area along [110], in 1/(fΩ m²)", "methods_and_checks": [{"for": ["0.49 nm, of Al3Ir3", "0.57 nm, of Al4Ir4", "0.80 nm, of Al8Ir8", "0.98 nm, of Al12Ir12", "1.21 nm, of Al18Ir18", "1.53 nm, of Al29Ir29"], "about": "Plane-wave DFT in VASP, for perfect, free-standing cuts through the crystal, relaxed in r²SCAN in their shortest repeat, and scaled to each other method's lattice. PBEsol+SOC has spin–orbit coupling. Sizes are nominal. The ballistic conductance counts the open channels at 300 K, and isn't a resistivity. It hasn't been checked against measurements."}, {"for": ["1.84 nm, of Al42Ir42"], "about": "Plane-wave DFT in VASP, for perfect, free-standing cuts through the crystal, relaxed in r²SCAN in their shortest repeat, and scaled to each other method's lattice. Sizes are nominal. The ballistic conductance counts the open channels at 300 K, and isn't a resistivity. It hasn't been checked against measurements."}], "members": [{"member": "0.49 nm, of Al3Ir3", "note": "It has moments in r²SCAN, unlike the bulk in these runs. r²SCAN tends to overestimate a metal's moments, so they may be too large or spurious. The methods differ by over half on the largest moment, which is part of their spread. Its moments gain only 5 meV, on few k-points, and weren't checked on denser ones, which removed some such gains in other wires. In r²SCAN and PBEsol+SOC the conductance changes by over half within 0.1 eV of the chemical potential, so a small error in the levels would move it much. In PBEsol and RPBE it has a gap, so only thermal carriers conduct, and their number is very unsure, as these functionals usually underestimate gaps. The work function is then counted from within that gap.", "r²SCAN": 0.459, "PBEsol": 0.686, "RPBE": 0.671, "PBEsol+SOC": 0.575}, {"member": "0.57 nm, of Al4Ir4", "note": "In r²SCAN, PBEsol, RPBE and PBEsol+SOC it has a gap, so only thermal carriers conduct, and their number is very unsure, as these functionals usually underestimate gaps. The work function is then counted from within that gap.", "r²SCAN": 0.0164, "PBEsol": 0.0388, "RPBE": 0.046, "PBEsol+SOC": 0.179}, {"member": "0.80 nm, of Al8Ir8", "r²SCAN": 0.682, "PBEsol": 0.671, "RPBE": 0.646, "PBEsol+SOC": 0.566}, {"member": "0.98 nm, of Al12Ir12", "r²SCAN": 0.746, "PBEsol": 0.697, "RPBE": 0.654, "PBEsol+SOC": 0.504}, {"member": "1.21 nm, of Al18Ir18", "note": "It has moments in r²SCAN, unlike the bulk in these runs. r²SCAN tends to overestimate a metal's moments, so they may be too large or spurious. The methods differ by over half on the largest moment, which is part of their spread.", "r²SCAN": 0.556, "PBEsol": 0.755, "RPBE": 0.696, "PBEsol+SOC": 0.443}, {"member": "1.53 nm, of Al29Ir29", "note": "It has moments in r²SCAN, unlike the bulk in these runs. r²SCAN tends to overestimate a metal's moments, so they may be too large or spurious. The methods differ by over half on the largest moment, which is part of their spread. Its moments gain only 19 meV, on few k-points, and weren't checked on denser ones, which removed some such gains in other wires.", "r²SCAN": 0.45, "PBEsol": 0.496, "RPBE": 0.482, "PBEsol+SOC": 0.397}, {"member": "1.84 nm, of Al42Ir42", "r²SCAN": 0.34, "PBEsol": 0.341, "RPBE": 0.323}], "agreement": {"margin": 0.009, "all methods": {"on_each_member's_sign": {"agree": 7, "disagree": 0}, "on_each_pair's_order": {"agree": 14, "disagree": 6, "too_close_to_tell": 1}}, "PBEsol against r²SCAN": {"on_each_member's_sign": {"agree": 7, "disagree": 0}, "on_each_pair's_order": {"agree": 17, "disagree": 3, "too_close_to_tell": 1}, "mean_difference": 0.0622, "mean_absolute_difference_as_percent_of_the_mean_size": 17.1, "mean_absolute_difference_in_changes_between_members_as_percent_of_their_mean_size": 43.4}, "RPBE against r²SCAN": {"on_each_member's_sign": {"agree": 7, "disagree": 0}, "on_each_pair's_order": {"agree": 15, "disagree": 4, "too_close_to_tell": 2}, "mean_difference": 0.0384, "mean_absolute_difference_as_percent_of_the_mean_size": 17.2, "mean_absolute_difference_in_changes_between_members_as_percent_of_their_mean_size": 44.1}, "PBEsol+SOC against r²SCAN": {"on_each_member's_sign": {"agree": 6, "disagree": 0}, "on_each_pair's_order": {"agree": 10, "disagree": 3, "too_close_to_tell": 2}, "mean_difference": -0.0409, "mean_absolute_difference_as_percent_of_the_mean_size": 27.6, "mean_absolute_difference_in_changes_between_members_as_percent_of_their_mean_size": 62.6}}}, {"quantity": "the excess energy over the bulk and any surplus element, for the nominal surface, in J/m²", "methods_and_checks": [{"for": ["0.49 nm, of Al3Ir3", "0.57 nm, of Al4Ir4", "0.80 nm, of Al8Ir8", "0.98 nm, of Al12Ir12", "1.21 nm, of Al18Ir18", "1.53 nm, of Al29Ir29"], "about": "Plane-wave DFT in VASP, for perfect, free-standing cuts through the crystal, relaxed in r²SCAN in their shortest repeat, and scaled to each other method's lattice. PBEsol+SOC has spin–orbit coupling. Sizes are nominal. The ballistic conductance counts the open channels at 300 K, and isn't a resistivity. It hasn't been checked against measurements."}, {"for": ["1.84 nm, of Al42Ir42"], "about": "Plane-wave DFT in VASP, for perfect, free-standing cuts through the crystal, relaxed in r²SCAN in their shortest repeat, and scaled to each other method's lattice. Sizes are nominal. The ballistic conductance counts the open channels at 300 K, and isn't a resistivity. It hasn't been checked against measurements."}], "members": [{"member": "0.49 nm, of Al3Ir3", "note": "It has moments in r²SCAN, unlike the bulk in these runs. r²SCAN tends to overestimate a metal's moments, so they may be too large or spurious. The methods differ by over half on the largest moment, which is part of their spread. Its moments gain only 5 meV, on few k-points, and weren't checked on denser ones, which removed some such gains in other wires. In r²SCAN and PBEsol+SOC the conductance changes by over half within 0.1 eV of the chemical potential, so a small error in the levels would move it much. In PBEsol and RPBE it has a gap, so only thermal carriers conduct, and their number is very unsure, as these functionals usually underestimate gaps. The work function is then counted from within that gap.", "r²SCAN": 2.88, "PBEsol": 2.98, "RPBE": 2.37}, {"member": "0.57 nm, of Al4Ir4", "note": "In r²SCAN, PBEsol, RPBE and PBEsol+SOC it has a gap, so only thermal carriers conduct, and their number is very unsure, as these functionals usually underestimate gaps. The work function is then counted from within that gap.", "r²SCAN": 2.9, "PBEsol": 2.93, "RPBE": 2.41}, {"member": "0.80 nm, of Al8Ir8", "r²SCAN": 2.86, "PBEsol": 2.93, "RPBE": 2.37}, {"member": "0.98 nm, of Al12Ir12", "r²SCAN": 2.75, "PBEsol": 2.81, "RPBE": 2.28}, {"member": "1.21 nm, of Al18Ir18", "note": "It has moments in r²SCAN, unlike the bulk in these runs. r²SCAN tends to overestimate a metal's moments, so they may be too large or spurious. The methods differ by over half on the largest moment, which is part of their spread.", "r²SCAN": 2.8, "PBEsol": 2.86, "RPBE": 2.33}, {"member": "1.53 nm, of Al29Ir29", "note": "It has moments in r²SCAN, unlike the bulk in these runs. r²SCAN tends to overestimate a metal's moments, so they may be too large or spurious. The methods differ by over half on the largest moment, which is part of their spread. Its moments gain only 19 meV, on few k-points, and weren't checked on denser ones, which removed some such gains in other wires.", "r²SCAN": 2.75, "PBEsol": 2.81, "RPBE": 2.28}, {"member": "1.84 nm, of Al42Ir42", "r²SCAN": 2.7, "PBEsol": 2.76, "RPBE": 2.24}], "agreement": {"margin": 0.03, "all methods": {"on_each_member's_sign": {"agree": 7, "disagree": 0}, "on_each_pair's_order": {"agree": 17, "disagree": 1, "too_close_to_tell": 3}}, "PBEsol against r²SCAN": {"on_each_member's_sign": {"agree": 7, "disagree": 0}, "on_each_pair's_order": {"agree": 17, "disagree": 0, "too_close_to_tell": 4}, "mean_difference": 0.0629, "mean_absolute_difference_as_percent_of_the_mean_size": 2.2, "mean_absolute_difference_in_changes_between_members_as_percent_of_their_mean_size": 23.7}, "RPBE against r²SCAN": {"on_each_member's_sign": {"agree": 7, "disagree": 0}, "on_each_pair's_order": {"agree": 18, "disagree": 0, "too_close_to_tell": 3}, "mean_difference": -0.48, "mean_absolute_difference_as_percent_of_the_mean_size": 17.1, "mean_absolute_difference_in_changes_between_members_as_percent_of_their_mean_size": 21.6}}}]}